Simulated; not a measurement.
{"formula": "Fr2AgAlF6", "space_group": "Fm-3m", "property": "Bader charges", "method": {"name": "r²SCAN, with Bader's analysis of the density", "program": "our DFT code", "known_error": "In our tests on over 100 crystals, our DFT code's and VASP's mean charges of an element differed by 0.01 e in the median, and by about 0.3 e at most, in perchlorates, where our DFT code's match a calculation with all the electrons."}, "notes": ["A Bader charge is not an oxidation state: in a salt it's usually smaller, and in an alloy it also counts how the atoms share the space.", "Our own script averages the atoms' charges, and gives any maximum of the density on a bond between two like atoms of a non-metal or metalloid to those atoms.", "The values leave out spin–orbit coupling.", "The remaining notes are on the crystal's structure and ground state.", "Nearly all the compounds of Fr from which the hull is built are copies of like elements' compounds, so a missing competing phase is likelier than usual.", "r²SCAN puts Cu's and Ag's filled d levels too high, so such a compound's gap is typically 1 to 2 eV too narrow, and can close."], "values": {"mean_charges_e": {"Fr": 0.94, "Ag": 0.81, "Al": 2.63, "F": -0.89}, "mean_basin_volumes_Å3": {"Fr": 33.3, "Ag": 19.9, "Al": 3.1, "F": 13.6}}, "structure": {"cell": {"a": 8.813}, "sites": [["Fr", "8c", 0.25, 0.25, 0.25], ["Ag", "4a", 0, 0, 0], ["Al", "4b", 0.5, 0.5, 0.5], ["F", "24e", 0.2918, 0, 0]], "relaxed_in": "r²SCAN", "starting_structure": "a guess, made by putting other elements into another crystal's structure, with its cell estimated from like compounds, by learned potentials and a fit to DFT's volumes"}, "ground_state": {"method": "r²SCAN", "program": "our DFT code", "energy_above_hull_meV_per_atom": 0, "magnetic_order": "none"}, "run_times": {"this_property": ["Our DFT code, r²SCAN single point with Bader charges (10 atoms, 6×6×6 k-mesh): 14 s on 4 vCPUs (Intel Xeon)."]}}